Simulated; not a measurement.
{"material": "Pm-3m YPt₃(110) on P-4m2 InGaP₂(100) [zincblende (110)]", "family": "metals on semiconductors and insulators", "design": {"substrate": "InGaP2", "film": "YPt3", "fit": 1}, "method": "One abrupt interface between two stoichiometric slabs in vacuum, at 0 K, with the film strained to the substrate. Indices are on the axes of each space group's standard setting. Each crystal was relaxed beforehand in r²SCAN+rVV10 in VASP. The learned potential PET-MAD ranked its faces and endings, and with D3 chose the arrangement, and but for magnetic metals and some other magnets set the film's thinning and inner displacements and each slab's far face, which DFT holds as they are. r²SCAN+rVV10 in our DFT code (PAW, 480 eV, dipole correction) relaxed up to 6 Å on each side of the interface, and the same atoms of each slab alone, for up to three pairs of endings. The values are those of the pair with the highest work of separation less the cost of its two cuts, which is the potential's less what the bare slabs gain in DFT. Band edges are those of the unstrained bulk crystals in HSE06, plus any spin–orbit shift from r²SCAN in VASP, lined up by the atoms' potentials in each slab's middle, and followed to the interface along any field there.", "check_against_measurements": {"summary": "The barriers were compared with published measurements on 249 pairs, whatever face was measured and with a pair's two barriers related by its measured gap, and were 0.45 eV off for electrons and 0.53 for holes (root mean square), with the largest misses on wide gaps. Their differences between two substrates under one metal beat predicting none, though for electrons only narrowly without the gaps of over 5 eV, but those between two metals on one substrate didn't: they were 0.44 eV off against 0.38, though 70% of those measured at 0.2 eV or more had the right sign. The works were compared with those of 62 pairs, mostly from liquid drops on ceramics or glass and then raised by 28% (the median by which the solid metals' calculated surface energies exceed their liquids' measured surface tensions), and were 0.76 J/m² too high on average, most of all on nitrides, SiC and diamond, and their differences were worse than predicting none (1.04 against 0.54 J/m²). The dipole is unchecked. Where two metals' barriers were calculated to differ by 0.65 eV or more, the measured difference was typically a third of that, so a ranking of metals is the calculation's, and may not hold in real contacts. The 25 electron barriers that were calculated at 0.6 eV or less, with 1.5 eV or more for holes, were 0.5 eV too low on average. About a fifth of the library was added after this comparison: most of its magnets, ordered alloys and semimetals, every crystal of over 24 atoms, and those with Pr, Nd or a noble gas. Eleven electron barriers with those metals, seven of them Cr's, were then 0.77 eV off, or 0.43 without Cr on BN, which was 2.2 eV too low. Three more were stopped unfinished.", "properties": {"electron barrier": {"bar": "missed, with an error in a change of substrate of 0.63 eV, against a bar of 0.40 and 1.31 for predicting no change", "least_change_taken_as_resolved": "0.65 eV"}, "hole barrier": {"bar": "missed, with an error in a change of substrate of 0.80 eV, against a bar of 0.40 and 1.71 for predicting no change", "least_change_taken_as_resolved": "0.8 eV"}}, "failed": {"a barrier's change between two metals on one substrate": "an error of 0.44 eV, against a bar of 0.40 and 0.38 for predicting no change", "work of separation": "an error in a change of 1.04 J/m², against a bar of 0.45 and 0.54 for predicting no change"}}, "known_limit": "Against measurements of liquid metals on crystals with a gap, this method's works of separation did worse than predicting no change. They are those of ideal, clean faces, and can be many times the measured ones, above all on diamond, SiC and nitrides.", "warnings": ["Under this face, InGaP₂'s ordered cell has planes with unlike shares of In and Ga, where a random alloy's are alike. So its bare levels and the values belong to this ordering and ending, and needn't be the alloy's.", "InGaP₂ is a small ordered cell, which stands for a crystal whose mixed atoms are usually disordered. Its gap and band edges may differ from a random one's by a few tenths of an eV.", "Nothing tests how far the two crystals would react in time, or whether this interface could be grown. Other faces, endings or oxygen contents can give very different values."], "caution": "Some of these results are doubtful; see the notes after them.", "substrate": {"formula": "InGaP2", "space_group": "P-4m2", "lattice_lengths_A": [3.985, 3.985, 5.709], "face": "(100)", "cells_in_the_ending": 1, "outer_planes_before_relaxing": "InP, GaP at 2.0 Å", "on_the_relaxed_bare_face": "each element's outermost atom lies at a depth of 0.0 Å for P, 0.6 Å for In and 2.1 Å for Ga", "hse06_gap_eV": 1.78, "r2scan_rvv10_gap_without_spin_orbit_coupling_eV": 1.39, "spin_orbit_coupling_included": true, "bare_ionisation_energy_eV": 5.42, "bare_electron_affinity_eV": 3.64}, "film": {"formula": "YPt3", "space_group": "Pm-3m", "lattice_lengths_A": [4.088, 4.088, 4.088], "face": "(110)", "cells_in_the_ending": 1, "outer_planes_before_relaxing": "Pt₂, YPt at 1.4 Å, Pt₂ at 2.9 Å", "on_the_relaxed_bare_face": "each element's outermost atom lies at a depth of 0.0 Å for Pt and 1.3 Å for Y", "note": "The lattice lengths are the unstrained crystal's, and the bare levels the strained film's.", "bare_work_function_eV": 5.02}, "fit": "1 cell of YPt₃(110) on 1 of InGaP₂(100), with [001] along [010], in 22.7 Å² and 40 atoms; the film is strained by −1.2% and −2.5% in the plane and +2.1% along its normal", "values": {"electron_barrier_eV": 0.67, "hole_barrier_eV": 1.11, "work_of_separation_J_per_m2": 3.26, "shortest_distance_across_A": 2.22, "interface_dipole_eV": 0.72}, "standard_errors": {}, "definitions": {"electron_barrier_eV": "The substrate's conduction edge less the Fermi level.", "hole_barrier_eV": "The Fermi level less the substrate's valence edge.", "work_of_separation_J_per_m2": "The energy to part the interface into two relaxed slabs, with the film still strained.", "shortest_distance_across_A": "The shortest distance between an atom of the substrate and one of the film.", "interface_dipole_eV": "How far joining raises the film's levels against the substrate's, from where a common vacuum level puts them."}, "search": ["the learned potential PET-MAD, with D3's dispersion, relaxed 64 placings of 6 pairs of endings, and has a work of separation of 3.29 J/m² for this one", "InGaP₂ ends, before relaxing and in one cell of its face, in InP, GaP at 2.0 Å", "YPt₃ ends, before relaxing and in one cell of its face, in Pt₂, YPt at 1.4 Å, Pt₂ at 2.9 Å", "InGaP₂'s indices are on its ordered cell's axes, and its (100) is the (110) face of its parent zincblende"], "other_endings": ["in the same DFT with InGaP₂ ending in GaP, InP at 2.0 Å, which ranks 0.27 J/m² behind: electron barrier 0.94 eV, hole barrier 0.84 eV, dipole +0.10 eV and work of separation 2.99 J/m², with a bare ionisation energy of 5.76 eV for InGaP₂ and Pt–P nearest across (its joined cell's furthest atom, of P, moved 0.73 Å)", "in the same DFT with YPt₃ ending in Pt, YPt at 1.4 Å, Pt₂ at 2.9 Å (the cut goes through a plane of Pt₂, and leaves it partly filled, with Pt), which ranks 0.66 J/m² behind: electron barrier 1.29 eV, hole barrier 0.49 eV, dipole −0.73 eV and work of separation 2.61 J/m², with a bare work function of 4.20 eV for YPt₃ and Pt–P nearest across (its joined cell's furthest atom, of Pt, moved 0.32 Å)"], "bonding": "shortest distance across 2.22 Å (Pt–P, the film's atom first); contacts within 1.17 times their covalent radii and 0.7 Å of both atoms' shortest: Pt–P 8.8 per nm² at 2.22 Å, Pt–In 22.0 per nm² at 2.71–2.91 Å", "structure": {"cell_A": [[3.985, 0.0, 0.0], [0.0, 5.709, 0.0], [0.0, 0.0, 48.0]], "symbols": "Ga P In P Ga P In P Ga P In P Ga P In P Ga P In P Ga P In P Y Pt Pt Pt Y Pt Pt Pt Y Pt Pt Pt Y Pt Pt Pt", "substrate_atoms": 24, "positions_from_the_learned_potential_A": [[1.99, 2.5, 7.56], [3.98, 1.45, 6.86], [0.0, 0.02, 9.0], [1.99, 4.18, 9.17], [1.99, 2.84, 11.15], [0.0, 1.52, 11.08], [0.0, 0.0, 13.11], [1.99, 4.16, 13.11], [1.99, 2.85, 15.1], [0.0, 1.55, 15.1], [0.0, 0.0, 17.09], [1.99, 4.16, 17.09], [1.99, 2.85, 19.08], [0.0, 1.55, 19.08], [0.0, 0.0, 21.08], [1.99, 4.16, 21.08], [1.99, 2.85, 23.07], [0.0, 1.55, 23.07], [3.97, 0.0, 25.07], [1.99, 4.18, 25.03], [2.02, 2.91, 27.0], [0.01, 1.57, 27.03], [3.95, 0.69, 29.38], [1.5, 3.75, 29.14], [3.95, 0.86, 41.14], [3.96, 3.71, 40.9], [1.96, 5.17, 39.72], [1.96, 2.25, 39.72], [3.95, 3.71, 38.11], [3.95, 0.86, 38.22], [1.96, 2.28, 36.67], [1.96, 5.14, 36.67], [3.95, 0.86, 35.21], [3.95, 3.71, 35.19], [1.96, 5.13, 33.72], [1.96, 2.29, 33.72], [3.95, 3.7, 32.23], [3.94, 0.86, 32.29], [1.93, 2.23, 30.74], [2.0, 5.23, 30.79]], "relaxed_positions_A": [[1.99, 2.5, 7.56], [3.98, 1.45, 6.86], [0.0, 0.02, 9.0], [1.99, 4.18, 9.17], [1.99, 2.84, 11.15], [0.0, 1.52, 11.08], [0.0, 0.0, 13.11], [1.99, 4.16, 13.11], [1.99, 2.85, 15.1], [0.0, 1.55, 15.1], [0.0, 0.0, 17.09], [1.99, 4.16, 17.09], [1.99, 2.85, 19.08], [0.0, 1.55, 19.08], [0.0, 0.0, 21.08], [1.99, 4.16, 21.08], [1.99, 2.85, 23.07], [0.0, 1.55, 23.07], [3.98, 0.01, 25.08], [1.99, 4.19, 25.03], [1.99, 2.87, 26.98], [-0.01, 1.56, 27.06], [3.96, 0.86, 29.51], [1.94, 3.76, 29.21], [3.95, 0.9, 41.24], [3.95, 3.75, 41.0], [1.96, 5.21, 39.82], [1.96, 2.3, 39.83], [3.95, 3.75, 38.22], [3.95, 0.9, 38.32], [1.96, 2.32, 36.78], [1.96, 5.19, 36.78], [3.95, 0.9, 35.34], [3.95, 3.75, 35.26], [1.96, 5.18, 33.81], [1.96, 2.33, 33.82], [3.95, 3.76, 32.36], [3.95, 0.9, 32.42], [1.96, 2.27, 30.86], [1.97, 5.28, 30.83]], "largest_force_eV_per_A": 0.045}, "notes_on_the_results": {"warnings": ["The crystals have begun to react or mix, and the values include that. These atoms have lost at least half of their shortest bonds to their own crystal, and are bonded to the other: 1 In of InGaP₂ (from P to Pt) and 1 P of InGaP₂ (from In to Pt)."]}, "run_times": ["structure search with the learned potential PET-MAD and D3 (40 atoms): 174 s on 16 vCPUs (AMD EPYC).", "r²SCAN+rVV10 potentials and edges of a bulk crystal in our DFT code (4 atoms): 5 s on 16 vCPUs (AMD EPYC).", "HSE06 band edges of a bulk crystal in our DFT code (4 atoms): 8 s on 16 vCPUs (AMD EPYC).", "r²SCAN+rVV10 relaxation of a slab in our DFT code, 7 runs (16 to 40 atoms): 24 to 171 s each on 16 vCPUs (AMD EPYC).", "r²SCAN+rVV10 single point of a slab in our DFT code, 7 runs (16 to 40 atoms): 11 to 67 s each on 16 vCPUs (AMD EPYC)."]}